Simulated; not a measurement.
{"material": "I4/mmm SrO₂(001) on P4₁2₁2 TeO₂(100)", "family": "junctions of semiconductors and insulators", "design": {"substrate": "TeO2", "film": "SrO2", "fit": 1}, "method": "One abrupt interface between two stoichiometric slabs in vacuum, at 0 K, with the film strained to the substrate. Indices are on the axes of each space group's standard setting. Each crystal was relaxed beforehand in r²SCAN+rVV10 in VASP. The learned potential PET-MAD ranked its faces and endings, and with D3 chose the arrangement, and but for magnetic metals and some other magnets set the film's thinning and inner displacements and each slab's far face, which DFT holds as they are. r²SCAN+rVV10 in our DFT code (PAW, 480 eV, dipole correction) relaxed up to 6 Å on each side of the interface, and the same atoms of each slab alone, for up to three pairs of endings. The values are those of the pair with the highest work of separation less the cost of its two cuts, which is the potential's less what the bare slabs gain in DFT. Band edges are those of the unstrained bulk crystals in HSE06, plus any spin–orbit shift from r²SCAN in VASP, lined up by the atoms' potentials in each slab's middle, and followed to the interface along any field there.", "check_against_measurements": {"summary": "The valence offsets were compared with published measurements on 103 pairs, whatever face was measured, and the conduction offsets on 40, many of them derived from measured gaps. They were 0.91 and 0.93 eV off (root mean square). Half of the valence offsets were within 0.38 eV, but 19 missed by over 1 eV, and the worst by 3.9 eV. Sorted afterwards, those with a face that is said to be made neutral by a partly filled plane, or with a warning of a field, did no better than predicting no change, and those with a gap of over 6 eV were about 1.2 eV off. The work and the dipole are unchecked. About a fifth of the library was added after this comparison: most of its magnets, ordered alloys and semimetals, every crystal of over 24 atoms, and those with Pr, Nd or a noble gas.", "properties": {"valence offset": {"bar": "missed, with a mean error in a change of 0.92 eV, against a bar of 0.35 and 1.76 for predicting no change", "least_change_taken_as_resolved": "0.95 eV"}, "conduction offset": {"bar": "missed, with a mean error in a change of 0.70 eV, against a bar of 0.35 and 1.42 for predicting no change", "least_change_taken_as_resolved": "0.95 eV"}}}, "known_limit": "Our DFT code often warns that a k-mesh, which is shifted off Γ, lacks the crystal's symmetry. For 107 bulk crystals with that warning, the HSE06 gaps were within 0.1 eV of VASP's. Its effect on the slabs is untested.", "warnings": ["Nothing tests how far the two crystals would react in time, or whether this interface could be grown. Other faces, endings or oxygen contents can give very different values."], "caution": "Some of these results are doubtful; see the notes after them.", "substrate": {"formula": "TeO2", "space_group": "P4_12_12", "lattice_lengths_A": [4.776, 4.776, 7.6], "face": "(100)", "cells_in_the_ending": 1, "outer_planes_before_relaxing": "Te, O at 0.5 Å, O₂ at 1.1 Å, O at 1.6 Å (the cut goes through a plane of Te₂, and leaves it partly filled, with Te)", "on_the_relaxed_bare_face": "each element's outermost atom lies at a depth of 0.0 Å for Te and 0.2 Å for O", "hse06_gap_eV": 4.13, "r2scan_rvv10_gap_without_spin_orbit_coupling_eV": 3.46, "spin_orbit_coupling_included": true, "bare_ionisation_energy_eV": 6.54, "bare_electron_affinity_eV": 2.41}, "film": {"formula": "SrO2", "space_group": "I4/mmm", "lattice_lengths_A": [3.532, 3.532, 6.64], "face": "(001)", "cells_in_the_ending": 1, "outer_planes_before_relaxing": "O, Sr at 0.7 Å, O at 1.5 Å", "on_the_relaxed_bare_face": "each element's outermost atom lies at a depth of 0.0 Å for O and 0.8 Å for Sr", "note": "The lattice lengths are the unstrained crystal's, and the bare levels the strained film's.", "hse06_gap_eV": 4.7, "r2scan_rvv10_gap_without_spin_orbit_coupling_eV": 3.46, "spin_orbit_coupling_included": true, "bare_ionisation_energy_eV": 5.94, "bare_electron_affinity_eV": 1.23}, "fit": "6 cells of SrO₂(001) on 2 of TeO₂(100), with [110] along [010], in 72.6 Å² and 204 atoms; the film is strained by +1.5% and −4.4% in the plane and +1.2% along its normal", "values": {"valence_offset_eV": 1.09, "conduction_offset_eV": 1.67, "work_of_separation_J_per_m2": 0.54, "shortest_distance_across_A": 2.42, "interface_dipole_eV": 0.49, "alignment": "staggered (type II), with the lower conduction edge in TeO₂ and the higher valence edge in SrO₂"}, "standard_errors": {}, "definitions": {"valence_offset_eV": "The film's valence edge less the substrate's.", "conduction_offset_eV": "The film's conduction edge less the substrate's.", "work_of_separation_J_per_m2": "The energy to part the interface into two relaxed slabs, with the film still strained.", "shortest_distance_across_A": "The shortest distance between an atom of the substrate and one of the film.", "interface_dipole_eV": "How far joining raises the film's levels against the substrate's, from where a common vacuum level puts them."}, "search": ["the learned potential PET-MAD, with D3's dispersion, relaxed 32 placings, and has a work of separation of 0.37 J/m² for this one", "TeO₂ ends, before relaxing and in one cell of its face, in Te, O at 0.5 Å, O₂ at 1.1 Å, O at 1.6 Å (the cut goes through a plane of Te₂, and leaves it partly filled, with Te)", "SrO₂ ends, before relaxing and in one cell of its face, in O, Sr at 0.7 Å, O at 1.5 Å"], "other_endings": [], "bonding": "shortest distance across 2.42 Å (O–Te, the film's atom first); contacts within 1.17 times their covalent radii and 0.7 Å of both atoms' shortest: Sr–O 6.9 per nm² at 2.56–3.01 Å", "structure": {"cell_A": [[4.776, 0.0, 0.0], [0.0, 15.2, 0.0], [0.0, 0.0, 53.76]], "symbols": "Te O O O O Te Te O O O O Te Te O O O O Te Te O O O O Te Te O O O O Te Te O O O O Te Te O O O O Te Te O O O O Te Te O O O O Te Te O O O O Te Te O O O O Te Te O O O O Te Te O O O O Te Te O O O O Te Te O O O O Te Te O O O O Te O Sr O O Sr O O Sr O O Sr O O Sr O O Sr O O Sr O O Sr O O Sr O O Sr O O Sr O O Sr O O Sr O O Sr O O Sr O O Sr O O Sr O O Sr O O Sr O O Sr O O Sr O O Sr O O Sr O O Sr O O Sr O O Sr O O Sr O O Sr O O Sr O O Sr O O Sr O O Sr O O Sr O O Sr O O Sr O O Sr O", "substrate_atoms": 96, "positions_from_the_learned_potential_A": [[4.68, 15.11, 7.37], [3.18, 6.4, 7.55], [1.65, 4.14, 8.34], [4.06, 1.51, 8.11], [0.88, 6.99, 8.93], [2.24, 5.55, 9.33], [2.48, 2.03, 9.58], [3.62, 3.41, 10.17], [0.72, 5.25, 10.76], [3.12, 0.58, 10.67], [1.24, 2.41, 11.23], [0.12, 3.82, 11.83], [4.64, 0.01, 11.99], [3.52, 6.19, 12.54], [1.73, 4.29, 13.09], [4.12, 1.41, 13.17], [1.16, 7.11, 13.67], [2.28, 5.7, 14.22], [2.5, 1.9, 14.43], [3.62, 3.31, 14.98], [0.66, 5.21, 15.48], [3.04, 0.49, 15.56], [1.23, 2.39, 16.06], [0.11, 3.8, 16.6], [4.67, 0.0, 16.82], [3.54, 6.19, 17.37], [1.73, 4.29, 17.87], [4.12, 1.41, 17.95], [1.16, 7.11, 18.44], [2.28, 5.7, 18.99], [2.5, 1.9, 19.21], [3.62, 3.31, 19.76], [0.66, 5.21, 20.26], [3.04, 0.49, 20.33], [1.28, 2.43, 20.88], [0.08, 3.81, 21.39], [4.75, 0.03, 21.46], [3.41, 6.17, 22.22], [1.58, 4.33, 22.83], [4.15, 1.43, 22.6], [1.01, 7.12, 23.49], [2.21, 5.73, 23.9], [2.49, 1.69, 23.87], [3.73, 3.22, 24.41], [0.94, 4.98, 25.55], [3.12, 0.28, 24.89], [1.34, 2.09, 25.7], [0.03, 3.4, 26.01], [4.68, 7.51, 7.37], [3.18, 14.0, 7.55], [1.65, 11.74, 8.34], [4.06, 9.11, 8.11], [0.88, 14.59, 8.93], [2.24, 13.15, 9.33], [2.48, 9.63, 9.58], [3.62, 11.01, 10.17], [0.72, 12.85, 10.76], [3.12, 8.18, 10.67], [1.24, 10.01, 11.23], [0.12, 11.42, 11.83], [4.64, 7.61, 11.99], [3.52, 13.79, 12.54], [1.73, 11.89, 13.09], [4.12, 9.01, 13.17], [1.16, 14.71, 13.67], [2.28, 13.3, 14.22], [2.5, 9.5, 14.43], [3.62, 10.91, 14.98], [0.66, 12.81, 15.48], [3.04, 8.09, 15.56], [1.23, 9.99, 16.06], [0.11, 11.4, 16.6], [4.67, 7.6, 16.82], [3.54, 13.79, 17.37], [1.73, 11.89, 17.87], [4.12, 9.01, 17.95], [1.16, 14.71, 18.44], [2.28, 13.3, 18.99], [2.5, 9.5, 19.21], [3.62, 10.91, 19.76], [0.66, 12.81, 20.26], [3.04, 8.09, 20.33], [1.24, 9.96, 20.9], [0.17, 11.43, 21.46], [4.54, 7.63, 21.75], [3.75, 13.78, 22.17], [1.72, 12.02, 22.7], [3.85, 8.97, 22.86], [1.42, 14.92, 22.95], [2.41, 13.5, 23.76], [2.64, 9.56, 24.47], [4.04, 10.97, 24.44], [0.69, 13.39, 24.96], [3.36, 8.49, 25.73], [1.62, 10.87, 26.07], [0.07, 11.92, 25.96], [1.43, 5.66, 46.39], [3.81, 5.66, 45.59], [1.43, 5.67, 44.88], [3.81, 5.67, 43.0], [1.42, 5.67, 42.25], [3.81, 5.67, 41.51], [1.42, 5.67, 39.65], [3.81, 5.67, 38.9], [1.42, 5.67, 38.15], [3.81, 5.67, 36.29], [1.42, 5.67, 35.54], [3.81, 5.67, 34.79], [1.42, 5.67, 32.93], [3.81, 5.72, 32.15], [1.42, 5.63, 31.43], [3.8, 5.76, 29.45], [1.42, 5.76, 28.69], [3.81, 5.53, 27.97], [1.43, 10.73, 46.39], [3.81, 10.73, 45.59], [1.43, 10.74, 44.88], [3.81, 10.74, 43.0], [1.42, 10.74, 42.25], [3.81, 10.74, 41.51], [1.42, 10.74, 39.65], [3.81, 10.74, 38.9], [1.42, 10.74, 38.15], [3.81, 10.74, 36.29], [1.42, 10.74, 35.54], [3.81, 10.74, 34.79], [1.42, 10.74, 32.93], [3.82, 10.7, 32.18], [1.43, 10.81, 31.44], [3.88, 10.54, 29.61], [1.49, 10.64, 28.9], [3.86, 10.87, 28.15], [3.81, 8.19, 46.39], [1.43, 8.2, 45.59], [3.82, 8.2, 44.88], [1.42, 8.2, 43.0], [3.81, 8.21, 42.25], [1.42, 8.21, 41.51], [3.81, 8.2, 39.65], [1.42, 8.21, 38.9], [3.81, 8.21, 38.15], [1.42, 8.2, 36.29], [3.81, 8.21, 35.54], [1.42, 8.21, 34.79], [3.81, 8.2, 32.93], [1.42, 8.2, 32.1], [3.81, 8.21, 31.43], [1.41, 8.15, 29.46], [3.79, 8.2, 28.35], [1.41, 8.25, 27.95], [1.43, 0.59, 46.39], [3.81, 0.6, 45.59], [1.43, 0.6, 44.88], [3.81, 0.6, 43.0], [1.42, 0.61, 42.25], [3.81, 0.61, 41.51], [1.42, 0.6, 39.65], [3.81, 0.61, 38.9], [1.42, 0.61, 38.15], [3.81, 0.6, 36.29], [1.42, 0.61, 35.54], [3.81, 0.61, 34.79], [1.42, 0.6, 32.93], [3.81, 0.6, 32.15], [1.43, 0.6, 31.42], [3.83, 0.63, 29.39], [1.45, 0.55, 28.2], [3.84, 0.56, 27.89], [3.81, 13.26, 46.39], [1.43, 13.26, 45.59], [3.82, 13.27, 44.88], [1.42, 13.27, 43.0], [3.81, 13.27, 42.25], [1.42, 13.27, 41.51], [3.81, 13.27, 39.65], [1.42, 13.27, 38.9], [3.81, 13.27, 38.15], [1.42, 13.27, 36.29], [3.81, 13.27, 35.54], [1.42, 13.27, 34.79], [3.81, 13.27, 32.93], [1.42, 13.29, 32.22], [3.81, 13.28, 31.44], [1.39, 13.2, 29.43], [3.79, 13.31, 28.98], [1.43, 13.22, 27.92], [3.81, 3.13, 46.39], [1.43, 3.13, 45.59], [3.82, 3.14, 44.88], [1.42, 3.14, 43.0], [3.81, 3.14, 42.25], [1.42, 3.14, 41.51], [3.81, 3.14, 39.65], [1.42, 3.14, 38.9], [3.81, 3.14, 38.15], [1.42, 3.14, 36.29], [3.81, 3.14, 35.54], [1.42, 3.14, 34.79], [3.81, 3.14, 32.93], [1.42, 3.14, 32.21], [3.81, 3.12, 31.46], [1.37, 3.42, 29.59], [3.76, 3.15, 29.1], [1.45, 3.06, 28.13]], "relaxed_positions_A": [[4.68, 15.11, 7.37], [3.18, 6.4, 7.55], [1.65, 4.14, 8.34], [4.06, 1.51, 8.11], [0.88, 6.99, 8.93], [2.24, 5.55, 9.33], [2.48, 2.03, 9.58], [3.62, 3.41, 10.17], [0.72, 5.25, 10.76], [3.12, 0.58, 10.67], [1.24, 2.41, 11.23], [0.12, 3.82, 11.83], [4.64, 0.01, 11.99], [3.52, 6.19, 12.54], [1.73, 4.29, 13.09], [4.12, 1.41, 13.17], [1.16, 7.11, 13.67], [2.28, 5.7, 14.22], [2.5, 1.9, 14.43], [3.62, 3.31, 14.98], [0.66, 5.21, 15.48], [3.04, 0.49, 15.56], [1.23, 2.39, 16.06], [0.11, 3.8, 16.6], [4.67, 0.0, 16.82], [3.54, 6.19, 17.37], [1.73, 4.29, 17.87], [4.12, 1.41, 17.95], [1.16, 7.11, 18.44], [2.28, 5.7, 18.99], [2.5, 1.9, 19.21], [3.62, 3.31, 19.76], [0.66, 5.21, 20.26], [3.04, 0.49, 20.33], [1.27, 2.44, 20.85], [0.08, 3.81, 21.38], [4.74, -0.0, 21.47], [3.42, 6.2, 22.26], [1.54, 4.37, 22.8], [4.2, 1.4, 22.61], [1.01, 7.15, 23.45], [2.17, 5.75, 23.89], [2.51, 1.76, 23.77], [3.62, 3.34, 24.3], [0.81, 5.05, 25.49], [3.08, 0.48, 24.97], [1.19, 2.21, 25.4], [-0.08, 3.47, 25.93], [4.68, 7.51, 7.37], [3.18, 14.0, 7.55], [1.65, 11.74, 8.34], [4.06, 9.11, 8.11], [0.88, 14.59, 8.93], [2.24, 13.15, 9.33], [2.48, 9.63, 9.58], [3.62, 11.01, 10.17], [0.72, 12.85, 10.76], [3.12, 8.18, 10.67], [1.24, 10.01, 11.23], [0.12, 11.42, 11.83], [4.64, 7.61, 11.99], [3.52, 13.79, 12.54], [1.73, 11.89, 13.09], [4.12, 9.01, 13.17], [1.16, 14.71, 13.67], [2.28, 13.3, 14.22], [2.5, 9.5, 14.43], [3.62, 10.91, 14.98], [0.66, 12.81, 15.48], [3.04, 8.09, 15.56], [1.23, 9.99, 16.06], [0.11, 11.4, 16.6], [4.67, 7.6, 16.82], [3.54, 13.79, 17.37], [1.73, 11.89, 17.87], [4.12, 9.01, 17.95], [1.16, 14.71, 18.44], [2.28, 13.3, 18.99], [2.5, 9.5, 19.21], [3.62, 10.91, 19.76], [0.66, 12.81, 20.26], [3.04, 8.09, 20.33], [1.23, 9.98, 20.88], [0.13, 11.41, 21.42], [4.56, 7.64, 21.75], [3.69, 13.77, 22.12], [1.7, 11.98, 22.72], [3.92, 9.02, 22.82], [1.36, 14.84, 23.0], [2.38, 13.43, 23.74], [2.63, 9.57, 24.41], [3.93, 11.02, 24.51], [0.82, 13.3, 25.15], [3.31, 8.39, 25.59], [1.49, 10.65, 26.06], [0.06, 11.84, 26.11], [1.32, 5.34, 46.22], [3.7, 5.35, 45.43], [1.32, 5.35, 44.71], [3.7, 5.35, 42.84], [1.31, 5.35, 42.09], [3.7, 5.35, 41.34], [1.31, 5.35, 39.49], [3.7, 5.35, 38.74], [1.31, 5.35, 37.98], [3.7, 5.35, 36.12], [1.31, 5.35, 35.37], [3.7, 5.35, 34.62], [1.31, 5.35, 32.76], [3.71, 5.39, 32.0], [1.32, 5.28, 31.28], [3.73, 5.45, 29.33], [1.35, 5.41, 28.69], [3.73, 5.15, 27.86], [1.32, 10.41, 46.22], [3.7, 10.41, 45.43], [1.32, 10.42, 44.71], [3.7, 10.42, 42.84], [1.31, 10.42, 42.09], [3.7, 10.42, 41.34], [1.31, 10.42, 39.49], [3.7, 10.42, 38.74], [1.31, 10.42, 37.98], [3.7, 10.42, 36.12], [1.31, 10.42, 35.37], [3.7, 10.42, 34.62], [1.31, 10.42, 32.76], [3.72, 10.36, 32.01], [1.34, 10.5, 31.28], [3.85, 9.98, 29.36], [1.47, 10.24, 28.77], [3.84, 10.78, 28.09], [3.7, 7.88, 46.22], [1.32, 7.88, 45.43], [3.7, 7.88, 44.71], [1.31, 7.89, 42.84], [3.7, 7.89, 42.09], [1.31, 7.89, 41.34], [3.7, 7.89, 39.49], [1.31, 7.89, 38.74], [3.7, 7.89, 37.98], [1.31, 7.89, 36.12], [3.7, 7.89, 35.37], [1.31, 7.89, 34.62], [3.7, 7.89, 32.76], [1.32, 7.87, 31.93], [3.7, 7.88, 31.27], [1.38, 7.79, 29.3], [3.75, 7.79, 28.09], [1.36, 7.87, 27.8], [1.32, 0.28, 46.22], [3.7, 0.28, 45.43], [1.32, 0.28, 44.71], [3.7, 0.29, 42.84], [1.31, 0.29, 42.09], [3.7, 0.29, 41.34], [1.31, 0.29, 39.49], [3.7, 0.29, 38.74], [1.31, 0.29, 37.98], [3.7, 0.29, 36.12], [1.31, 0.29, 35.37], [3.7, 0.29, 34.62], [1.31, 0.29, 32.76], [3.68, 0.29, 32.03], [1.28, 0.26, 31.26], [3.03, 0.34, 29.15], [1.52, 0.3, 27.08], [3.89, 0.33, 27.9], [3.7, 12.94, 46.22], [1.32, 12.95, 45.43], [3.7, 12.95, 44.71], [1.31, 12.95, 42.84], [3.7, 12.95, 42.09], [1.31, 12.95, 41.34], [3.7, 12.95, 39.49], [1.31, 12.95, 38.74], [3.7, 12.95, 37.98], [1.31, 12.95, 36.12], [3.7, 12.95, 35.37], [1.31, 12.95, 34.62], [3.7, 12.95, 32.76], [1.31, 12.97, 32.07], [3.7, 12.95, 31.29], [1.31, 12.67, 29.25], [3.71, 13.23, 28.94], [1.32, 13.03, 27.8], [3.7, 2.81, 46.22], [1.32, 2.81, 45.43], [3.7, 2.82, 44.71], [1.31, 2.82, 42.84], [3.7, 2.82, 42.09], [1.31, 2.82, 41.34], [3.7, 2.82, 39.49], [1.31, 2.82, 38.74], [3.7, 2.82, 37.98], [1.31, 2.82, 36.12], [3.7, 2.82, 35.37], [1.31, 2.82, 34.62], [3.7, 2.82, 32.76], [1.31, 2.8, 32.04], [3.7, 2.79, 31.3], [1.26, 3.08, 29.35], [3.66, 2.68, 28.94], [1.33, 2.8, 27.89]], "largest_force_eV_per_A": 0.147}, "notes_on_the_results": {"warnings": ["TeO₂'s bare levels, and so the dipole, are those of its partly filled plane, and may be far from a real surface's. So may the line-up, where the crystals hardly bond.", "The joined cell has rearranged, moving an atom of Sr in SrO₂ by 1.6 Å, and another search could end elsewhere."]}, "run_times": ["structure search with the learned potential PET-MAD and D3 (204 atoms): 716 s on 16 vCPUs (AMD EPYC).", "r²SCAN+rVV10 potentials and edges of a bulk crystal in our DFT code, 2 runs (3 to 12 atoms): 5 to 7 s each on 16 vCPUs (AMD EPYC, Intel Xeon).", "HSE06 band edges of a bulk crystal in our DFT code, 2 runs (3 to 12 atoms): 8 to 10 s each on 16 vCPUs (AMD EPYC, Intel Xeon).", "r²SCAN+rVV10 relaxation of a slab in our DFT code, 3 runs (96 to 204 atoms): 136 to 3,908 s each on 16 vCPUs (Intel Xeon).", "r²SCAN+rVV10 single point of a slab in our DFT code, 3 runs (96 to 204 atoms): 95 to 1,170 s each on 16 vCPUs (Intel Xeon)."]}